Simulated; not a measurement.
{"property": "ideal tensile strength", "host": "Mo2C", "host_structure": "ζ-Fe2N-type", "load": "tension along [0 0 1]", "series": ["Ideal strengths of ζ-Fe2N-type Mo2C", "The ideal strength of ζ-Fe2N-type crystals in tension along [0 0 1]"], "definition": "The crystal is stretched along [0 0 1], which is z, with its atoms and the other five stresses relaxed. The x axis is along [1 0 0]. The ideal strength is the first peak of the true stress against the engineering strain, along a path that keeps the cell's periodicity and the symmetry that the load leaves. It is an upper bound for a crystal with no defects, and real ones usually fail far below it.", "method": "r²SCAN, PBEsol and RPBE each relaxed the crystal and followed its own path, in VASP 6.6.1 (a patched build), in a cell of 12 atoms with 648 k-points and Methfessel–Paxton smearing of 0.2 eV. All values are from plane waves to 600 eV and the PAW datasets Mo_sv_GW and C_GW_new. Stresses were corrected for the basis's Pulay stress. An optimiser of ours relaxed whatever the load's symmetry leaves free, until what was left should change the stress by about 1% or 0.02 GPa, though a point, even the peak, can be some 6% high where the crystal is about to give way. The highest point was then nudged, within that symmetry, and relaxed again more tightly. A fall of under 2% or 0.12 GPa isn't counted as a peak. The peak is the highest calculated point, so its strain can be off by half a step, and its stress can be about 2% low. The runs had no spin, and at the highest stress a start from parallel moments found no lower state. r²SCAN's path was tested near its highest stress, and further back if it was unstable there. The test took the phonons by finite displacements (Phonopy), at the 2 wavevectors of a supercell of 24 atoms with 125 k-points, and long waves in every direction from the elastic constants under that stress. It misses instabilities at other wavevectors, and any that has healed by that strain. Wavevectors are in the conventional cell's reciprocal vectors. A long wave's stiffness isn't given where a phonon at Γ is imaginary. There is no spin–orbit coupling, zero-point motion or temperature.", "known_errors": "On the cases calculated so far, the main method missed its check against published measurements, most of them taken from abstracts or at second hand: the limit in tension should be at least the strength of the best whiskers, nanowires and sheets, and was 2.4 times that at the median of 31 axes. But it was over 10% below in 5, mostly fcc metals along [1 1 0], whose measurements are themselves doubtful. Over all, the order was right in 84% of the pairs whose measurements differ by over 30%. In a sample of cases, a finer k-mesh with less smearing moved most peaks by under 1%, but several metals' by up to 7%. Where a curve pauses, the mesh can also decide whether that pause counts as the first peak, and so change the value severalfold. Single points in a second code, our DFT code, on the same structures gave most peak stresses within 2%, and all over 1 GPa within 6%. A metal's first slope is less certain than its peak. ", "peak_stress_GPa": {"r2SCAN": 36.9, "PBEsol": 39.5, "RPBE": 34.9}, "agreement": "The methods span 4.6 GPa, or 12% of their mean size.", "strain_at_the_peak_percent": {"r2SCAN": 20.0, "PBEsol": 22.5, "RPBE": 22.5}, "how_the_path_ends": {"r2SCAN, PBEsol and RPBE": "The stress passes through a smooth peak."}, "earlier_instability": "In r²SCAN the path becomes unstable at about 14.2% strain and 34.6 GPa, which is 94% of its highest stress, by a soft phonon at Γ. Beyond that the crystal would leave this path. It may fail there, or turn into a less symmetric form that carries more, which wasn't followed.", "peak_stress_over_modulus_under_this_load_r2SCAN": 0.095, "unstrained_crystal": {"space_group": "Pbcn (60)", "conventional_cell_to_which_the_indices_refer": {"r2SCAN": {"a_ang": 4.722, "b_ang": 6.053, "c_ang": 5.211}, "PBEsol": {"a_ang": 4.707, "b_ang": 6.009, "c_ang": 5.179}, "RPBE": {"a_ang": 4.763, "b_ang": 6.086, "c_ang": 5.245}}, "modulus_under_this_load_from_the_elastic_constants_r2SCAN_GPa": 389, "the_same_from_a_parabola_through_the_path's_first_three_points_r2SCAN_GPa": 396, "structure_r2SCAN": {"cell_ang": [[4.722, 0.0, 0.0], [0.0, 6.053, 0.0], [0.0, 0.0, 5.211]], "atoms_ang": ["Mo 1.158 0.738 0.414", "Mo 1.204 2.289 3.020", "Mo 3.565 0.738 2.192", "Mo 3.519 2.289 4.797", "Mo 3.565 5.315 4.797", "Mo 3.519 3.764 2.192", "Mo 1.158 5.315 3.020", "Mo 1.204 3.764 0.414", "C 0.000 2.286 1.303", "C 2.361 0.741 3.908", "C 0.000 3.767 3.908", "C 2.361 5.312 1.303"]}}, "path_r2SCAN": {"columns": ["strain_percent", "stress_GPa", "energy_meV_per_atom", "volume_change_percent", "strain_along_x_percent", "strain_along_y_percent", "the_Mo–C_bond_that_stretches_most_ang"], "rows": ["0.0 | 0.0 | 0.0 | 0.0 | 0.0 | 0.0 | 2.097", "1.0 | 3.86 | 1.5 | 0.4 | -0.4 | -0.2 | 2.106", "2.5 | 9.31 | 9.1 | 1.1 | -0.9 | -0.4 | 2.121", "5.0 | 17.5 | 34.6 | 2.2 | -1.7 | -0.9 | 2.149", "7.5 | 24.3 | 73.8 | 3.4 | -2.5 | -1.4 | 2.18", "10.0 | 29.5 | 123.7 | 4.5 | -3.1 | -2.0 | 2.214", "12.5 | 33.1 | 180.9 | 5.5 | -3.7 | -2.6 | 2.251", "15.0 | 35.3 | 242.6 | 6.5 | -4.3 | -3.2 | 2.29", "17.5 | 36.3 | 306.7 | 7.5 | -4.9 | -3.8 | 2.333", "20.0 | 36.9 | 371.4 | 8.4 | -5.8 | -4.1 | 2.362", "22.5 | 36.9 | 435.8 | 9.2 | -6.6 | -4.5 | 2.395", "25.0 | 36.3 | 498.6 | 10.0 | -7.6 | -4.7 | 2.427", "27.5 | 34.7 | 558.7 | 10.6 | -8.7 | -5.0 | 2.461"]}, "tests_of_stability_r2SCAN": {"columns": ["strain_percent", "lowest_phonon", "stiffness_of_the_softest_long_wave_GPa"], "rows": ["10.0 | 2.70 THz at q = (0.5, 0.5, 0.5) | 79.4", "12.5 | 1.83 THz at Γ | 55.3", "15.0 | 1.27i THz at Γ | –", "17.5 | 2.08i THz at Γ | –"]}, "path_PBEsol_strain_percent_and_stress_GPa": "0.0 0.01; 1.0 3.96; 2.5 9.57; 5.0 18.0; 7.5 25.1; 10.0 30.7; 12.5 34.7; 15.0 37.2; 17.5 38.5; 20.0 39.2; 22.5 39.5; 25.0 39.1; 27.5 37.7", "path_RPBE_strain_percent_and_stress_GPa": "0.0 -0.01; 1.0 3.61; 2.5 8.72; 5.0 16.3; 7.5 22.7; 10.0 27.6; 12.5 31.0; 15.0 33.1; 17.5 34.3; 20.0 34.8; 22.5 34.9; 25.0 34.4; 27.5 33.1", "at_the_highest_stress_r2SCAN": {"space_group": "Pbcn (60)", "stresses_xx_yy_zz_yz_xz_xy_GPa_tension_positive": [0.02, 0.04, 36.9, 0.0, 0.0, 0.0], "bonds_in_the_cell_with_their_lengths_unstrained_and_here_ang": ["8 Mo–C: 2.10 to 2.36", "8 Mo–C: 2.10 to 2.11", "8 Mo–C: 2.13 to 2.14"], "structure": {"cell_ang": [[4.451, 0.0, 0.0], [0.0, 5.803, 0.0], [0.0, 0.0, 6.254]], "atoms_ang": ["Mo 1.045 0.641 0.480", "Mo 1.181 2.260 3.606", "Mo 3.406 0.641 2.647", "Mo 3.270 2.260 5.774", "Mo 3.406 5.162 5.774", "Mo 3.270 3.543 2.647", "Mo 1.045 5.162 3.606", "Mo 1.181 3.543 0.480", "C 0.000 2.165 1.563", "C 2.225 0.736 4.690", "C 0.000 3.638 4.690", "C 2.225 5.067 1.563"]}}, "run_times": ["r²SCAN relaxation of the crystal, in VASP (12 atoms): 1,795 s on 32 vCPUs (AMD EPYC).", "r²SCAN relaxations along the path, in VASP, 3 runs (12 atoms): 1,036 to 1,393 s each on 32 vCPUs (AMD EPYC, Intel Xeon).", "r²SCAN single point at the peak, and a trial of moments, in VASP (12 atoms): 568 s on 32 vCPUs (Intel Xeon).", "r²SCAN phonons and stiffness of the unstrained crystal, in VASP (24 atoms): 9,174 s on 32 vCPUs (AMD EPYC).", "r²SCAN phonons and stiffness of the strained crystal, in VASP, 4 runs (24 atoms): 5,977 to 14,435 s each on 32 vCPUs (AMD EPYC, Intel Xeon).", "PBEsol relaxation of the crystal, in VASP (12 atoms): 360 s on 32 vCPUs (AMD EPYC).", "PBEsol relaxations along the path, in VASP, 2 runs (12 atoms): 398 to 1,239 s each on 32 vCPUs (AMD EPYC).", "RPBE relaxation of the crystal, in VASP (12 atoms): 312 s on 32 vCPUs (AMD EPYC).", "RPBE relaxations along the path, in VASP, 2 runs (12 atoms): 1,320 to 1,340 s each on 32 vCPUs (AMD EPYC)."]}